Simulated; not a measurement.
{"material": "Fm-3m NiO(100) on F-43m CdSe(100)", "family": "junctions of semiconductors and insulators", "design": {"substrate": "CdSe F-43m", "film": "NiO", "fit": 1}, "method": "One abrupt interface between two stoichiometric slabs in vacuum, at 0 K, with the film strained to the substrate. Indices are on the axes of each space group's standard setting. Each crystal was relaxed beforehand in r²SCAN+rVV10 in VASP. The learned potential PET-MAD ranked its faces and endings, and with D3 chose the arrangement, and but for magnetic metals and some other magnets set the film's thinning and inner displacements and each slab's far face, which DFT holds as they are. r²SCAN+rVV10 in our DFT code (PAW, 480 eV, dipole correction) relaxed up to 6 Å on each side of the interface, and the same atoms of each slab alone, for up to three pairs of endings. The values are those of the pair with the highest work of separation less the cost of its two cuts, which is the potential's less what the bare slabs gain in DFT. Band edges are those of the unstrained bulk crystals in HSE06, plus any spin–orbit shift from r²SCAN in VASP, lined up by the atoms' potentials in each slab's middle, and followed to the interface along any field there.", "check_against_measurements": {"summary": "The valence offsets were compared with published measurements on 103 pairs, whatever face was measured, and the conduction offsets on 40, many of them derived from measured gaps. They were 0.91 and 0.93 eV off (root mean square). Half of the valence offsets were within 0.38 eV, but 19 missed by over 1 eV, and the worst by 3.9 eV. Sorted afterwards, those with a face that is said to be made neutral by a partly filled plane, or with a warning of a field, did no better than predicting no change, and those with a gap of over 6 eV were about 1.2 eV off. The work and the dipole are unchecked. About a fifth of the library was added after this comparison: most of its magnets, ordered alloys and semimetals, every crystal of over 24 atoms, and those with Pr, Nd or a noble gas.", "properties": {"valence offset": {"bar": "missed, with a mean error in a change of 0.92 eV, against a bar of 0.35 and 1.76 for predicting no change", "least_change_taken_as_resolved": "0.95 eV"}, "conduction offset": {"bar": "missed, with a mean error in a change of 0.70 eV, against a bar of 0.35 and 1.42 for predicting no change", "least_change_taken_as_resolved": "0.95 eV"}}}, "known_limit": "Our DFT code often warns that a k-mesh, which is shifted off Γ, lacks the crystal's symmetry. For 107 bulk crystals with that warning, the HSE06 gaps were within 0.1 eV of VASP's. Its effect on the slabs is untested.", "warnings": ["HSE06 can miss a magnet's gap by over 1 eV. It makes those of iron(III)'s and chromium(III)'s oxides too wide, and those of manganese(II)'s compounds too narrow.", "Nothing tests how far the two crystals would react in time, or whether this interface could be grown. Other faces, endings or oxygen contents can give very different values."], "caution": "Some of these results are doubtful; see the notes after them.", "substrate": {"formula": "CdSe", "space_group": "F-43m", "lattice_lengths_A": [6.111, 6.111, 6.111], "face": "(100)", "cells_in_the_ending": 2, "outer_planes_before_relaxing": "Cd, Se₂ at 1.5 Å", "on_the_relaxed_bare_face": "each element's outermost atom lies at a depth of 0.0 Å for Cd and 0.1 Å for Se", "hse06_gap_eV": 1.39, "r2scan_rvv10_gap_without_spin_orbit_coupling_eV": 1.01, "spin_orbit_coupling_included": true, "bare_ionisation_energy_eV": 5.83, "bare_electron_affinity_eV": 4.44}, "film": {"formula": "NiO", "space_group": "Fm-3m", "lattice_lengths_A": [4.149, 4.149, 4.149], "face": "(100)", "cells_in_the_ending": 1, "outer_planes_before_relaxing": "Ni₂O₂, Ni₂O₂ at 2.1 Å", "on_the_relaxed_bare_face": "each element's outermost atom lies at a depth of 0.0 Å for O and 0.0 Å for Ni", "space_group_note": "The group is that without the spins. The cell was relaxed in a magnetic order of lower symmetry.", "note": "The lattice lengths are the unstrained crystal's, and the bare levels the strained film's.", "hse06_gap_eV": 4.63, "r2scan_rvv10_gap_without_spin_orbit_coupling_eV": 2.4, "spin_orbit_coupling_included": false, "bare_ionisation_energy_eV": 6.13, "bare_electron_affinity_eV": 1.5}, "fit": "2 cells of NiO(100) on 2 of CdSe(100), with [011] along [001], in 37.3 Å² and 104 atoms; the film is strained by +4.2% and +4.1% in the plane and −1.9% along its normal", "values": {"valence_offset_eV": -0.46, "conduction_offset_eV": 2.78, "work_of_separation_J_per_m2": 0.88, "shortest_distance_across_A": 2.27, "interface_dipole_eV": -0.15, "alignment": "straddling (type I), with the lower conduction edge in CdSe and the higher valence edge in CdSe"}, "standard_errors": {}, "definitions": {"valence_offset_eV": "The film's valence edge less the substrate's.", "conduction_offset_eV": "The film's conduction edge less the substrate's.", "work_of_separation_J_per_m2": "The energy to part the interface into two relaxed slabs, with the film still strained.", "shortest_distance_across_A": "The shortest distance between an atom of the substrate and one of the film.", "interface_dipole_eV": "How far joining raises the film's levels against the substrate's, from where a common vacuum level puts them."}, "search": ["the learned potential PET-MAD, with D3's dispersion, relaxed 32 placings of 2 pairs of endings, and has a work of separation of 0.75 J/m² for this one", "CdSe(100) is made neutral by a partly filled outer plane, and ends, before relaxing and in 2 cells of its face, in Cd, Se₂ at 1.5 Å", "NiO ends, before relaxing and in one cell of its face, in Ni₂O₂, Ni₂O₂ at 2.1 Å", "the potential has no spin, and was given Mg in place of Ni"], "other_endings": ["in the same DFT with CdSe ending in Se, Cd₂ at 1.5 Å, which ranks 0.81 J/m² behind: valence offset +0.65 eV, conduction offset +3.89 eV, dipole −0.31 eV and work of separation 0.36 J/m², with a bare ionisation energy of 7.09 eV for CdSe and Ni–Se nearest across (its joined cell's furthest atom, of Se, moved 0.63 Å; less sure, for charge in r²SCAN's own bands)"], "bonding": "shortest distance across 2.27 Å (O–Cd, the film's atom first); contacts within 1.17 times their covalent radii and 0.7 Å of both atoms' shortest: O–Cd 2.7 per nm² at 2.27 Å, Ni–Se 5.4 per nm² at 2.74 Å", "magnetism": ["bulk NiO is antiferromagnetic, with 1.6 µB on Ni, which came lowest from 3 collinear starts in VASP's r²SCAN before it was relaxed, by 170 meV for each magnetic atom; longer and non-collinear orders weren't tried, and the real crystal's may differ", "in our DFT code's spheres, which differ from VASP's, its magnetic atoms nearest the interface have 1.5 to 1.6 µB on Ni, against 1.6 µB on Ni at the bare face; inside the slab they have 1.6 µB on Ni", "NiO's cells are counted as magnetic ones, and its slab's moments needn't cancel", "with spins started as in the bulk, the joined cell has 0.0 µB, and its parts 0.0"], "moments_of_the_structures_atoms_bohr_magnetons": [-0.0, -0.0, 0.0, -0.0, -0.0, -0.0, -0.0, -0.0, 0.0, -0.0, -0.0, -0.0, 0.0, -0.0, 0.0, 0.0, 0.0, 0.0, 0.0, -0.0, 0.0, -0.0, 0.0, 0.0, -0.0, 0.0, -0.0, -0.0, 0.0, -0.02, 0.02, -0.0, 1.58, 0.05, -1.58, -0.05, 1.59, -0.04, -1.59, 0.04, 1.58, 0.0, -1.58, -0.0, 1.58, -0.0, -1.58, 0.0, 1.58, -0.0, -1.58, 0.0, 1.57, 0.0, -1.57, -0.0, 1.57, -0.01, -1.56, 0.01, 1.56, 0.05, -1.57, -0.02, 1.54, -0.05, -1.57, 0.05, 1.58, 0.05, -1.58, -0.05, 1.59, -0.04, -1.59, 0.04, 1.58, 0.0, -1.58, -0.0, 1.58, -0.0, -1.58, 0.0, 1.58, -0.0, -1.58, 0.0, 1.57, 0.0, -1.57, -0.0, 1.56, -0.01, -1.57, -0.0, 1.57, 0.02, -1.58, -0.05, 1.57, -0.03, -1.54, 0.05], "structure": {"cell_A": [[4.321, 4.321, 0.0], [-4.321, 4.321, 0.0], [0.0, 0.0, 56.0]], "symbols": "Cd Se Se Cd Cd Se Se Cd Cd Se Se Cd Cd Se Se Cd Cd Se Se Cd Cd Se Se Cd Cd Se Se Cd Cd Se Se Cd Ni O Ni O Ni O Ni O Ni O Ni O Ni O Ni O Ni O Ni O Ni O Ni O Ni O Ni O Ni O Ni O Ni O Ni O Ni O Ni O Ni O Ni O Ni O Ni O Ni O Ni O Ni O Ni O Ni O Ni O Ni O Ni O Ni O Ni O Ni O Ni O", "substrate_atoms": 32, "positions_from_the_learned_potential_A": [[4.31, 4.31, 7.54], [1.87, 4.32, 7.66], [-1.88, 4.32, 7.66], [2.16, 2.16, 9.22], [2.16, 6.48, 9.22], [-0.0, 2.15, 10.77], [-0.01, 6.5, 10.77], [-4.32, 4.32, 12.29], [0.0, 4.32, 12.29], [2.16, 4.32, 13.81], [-2.16, 4.32, 13.81], [2.16, 2.16, 15.34], [-2.16, 2.16, 15.34], [-0.0, 2.16, 16.87], [0.0, 6.48, 16.87], [-4.32, 4.32, 18.4], [0.0, 4.32, 18.4], [2.16, 4.32, 19.93], [-2.16, 4.32, 19.93], [-2.16, 6.48, 21.45], [-2.16, 2.16, 21.45], [0.0, 2.16, 22.98], [0.0, 6.48, 22.98], [-4.32, 4.32, 24.51], [0.0, 4.32, 24.51], [2.14, 4.31, 26.04], [-2.15, 4.31, 26.04], [-2.16, 6.47, 27.55], [2.16, 6.47, 27.55], [-0.0, 1.85, 29.1], [-0.0, 6.77, 29.1], [-0.01, 4.31, 29.51], [-2.18, 4.31, 48.43], [2.14, 6.47, 48.45], [-0.02, 2.15, 48.43], [4.3, 4.31, 48.46], [2.14, 6.47, 46.38], [-0.02, 2.15, 46.36], [4.3, 4.31, 46.38], [-2.18, 4.31, 46.36], [-0.02, 2.15, 44.32], [4.3, 4.31, 44.3], [-2.18, 4.31, 44.32], [2.14, 6.47, 44.3], [4.3, 4.32, 42.25], [-2.18, 4.32, 42.25], [2.14, 6.48, 42.25], [-0.02, 2.15, 42.25], [-2.17, 4.31, 40.22], [2.15, 6.47, 40.22], [-0.01, 2.15, 40.22], [4.31, 4.31, 40.22], [2.15, 6.47, 38.18], [-0.01, 2.15, 38.18], [-0.01, 8.63, 38.18], [-2.17, 4.31, 38.18], [-0.01, 2.15, 36.11], [-0.01, 8.63, 36.13], [-2.16, 4.31, 36.12], [2.15, 6.47, 36.14], [-0.01, 8.63, 34.08], [-2.16, 4.31, 34.08], [2.15, 6.47, 34.05], [-0.01, 2.16, 34.07], [-2.23, 4.31, 32.04], [2.15, 6.47, 32.02], [-0.01, 2.09, 31.94], [-0.01, 8.63, 32.06], [-0.02, 6.47, 48.43], [-0.02, 4.31, 48.45], [2.14, 4.31, 48.43], [2.14, 2.15, 48.46], [-0.02, 4.31, 46.38], [2.14, 4.31, 46.36], [2.14, 2.15, 46.38], [-0.02, 6.47, 46.36], [2.14, 4.31, 44.32], [2.14, 2.15, 44.3], [-0.02, 6.47, 44.32], [-0.02, 4.31, 44.3], [2.14, 2.15, 42.25], [-0.02, 6.48, 42.25], [-0.02, 4.32, 42.25], [2.14, 4.32, 42.25], [-0.01, 6.47, 40.22], [-0.01, 4.31, 40.22], [2.15, 4.31, 40.22], [2.15, 2.15, 40.22], [-0.01, 4.31, 38.18], [2.15, 4.31, 38.18], [-2.17, 6.47, 38.18], [-0.01, 6.47, 38.18], [2.14, 4.31, 36.12], [-2.17, 6.47, 36.14], [-0.01, 6.46, 36.11], [-0.01, 4.31, 36.14], [-2.17, 6.47, 34.05], [-0.01, 6.45, 34.07], [-0.01, 4.31, 34.04], [2.13, 4.31, 34.08], [-0.01, 6.52, 31.94], [-0.01, 4.31, 31.9], [2.21, 4.31, 32.04], [-2.17, 6.47, 32.02]], "relaxed_positions_A": [[4.31, 4.31, 7.54], [1.87, 4.32, 7.66], [-1.88, 4.32, 7.66], [2.16, 2.16, 9.22], [2.16, 6.48, 9.22], [-0.0, 2.15, 10.77], [-0.01, 6.5, 10.77], [-4.32, 4.32, 12.29], [0.0, 4.32, 12.29], [2.16, 4.32, 13.81], [-2.16, 4.32, 13.81], [2.16, 2.16, 15.34], [-2.16, 2.16, 15.34], [0.0, 2.16, 16.87], [0.0, 6.48, 16.87], [-4.32, 4.32, 18.4], [0.0, 4.32, 18.4], [2.16, 4.32, 19.93], [-2.16, 4.32, 19.93], [-2.16, 6.48, 21.45], [-2.16, 2.16, 21.45], [0.0, 2.16, 22.98], [0.0, 6.48, 22.98], [-4.32, 4.32, 24.51], [0.0, 4.32, 24.51], [2.15, 4.31, 26.07], [-2.15, 4.31, 26.07], [-2.16, 6.47, 27.63], [2.16, 6.47, 27.63], [0.0, 1.84, 29.2], [-0.0, 6.78, 29.2], [-0.0, 4.31, 29.67], [-2.19, 4.32, 48.33], [2.13, 6.48, 48.35], [-0.03, 2.16, 48.33], [4.29, 4.32, 48.35], [2.13, 6.48, 46.27], [-0.03, 2.16, 46.26], [4.29, 4.32, 46.27], [-2.19, 4.32, 46.26], [-0.03, 2.16, 44.21], [4.29, 4.32, 44.2], [-2.19, 4.32, 44.21], [2.13, 6.48, 44.2], [4.29, 4.32, 42.15], [-2.19, 4.32, 42.15], [2.13, 6.48, 42.15], [-0.03, 2.16, 42.15], [-2.18, 4.32, 40.11], [2.14, 6.48, 40.11], [-0.02, 2.16, 40.11], [4.3, 4.32, 40.11], [2.14, 6.48, 38.08], [-0.02, 2.16, 38.08], [-0.02, 8.64, 38.08], [-2.18, 4.32, 38.08], [-0.02, 2.16, 36.04], [-0.02, 8.63, 36.06], [-2.17, 4.31, 36.05], [2.15, 6.47, 36.05], [-0.01, 8.63, 34.04], [-2.16, 4.31, 34.03], [2.15, 6.47, 34.01], [-0.01, 2.16, 34.01], [-2.22, 4.3, 32.04], [2.15, 6.46, 32.02], [-0.01, 2.08, 31.94], [-0.01, 8.62, 32.07], [-0.03, 6.48, 48.33], [-0.03, 4.32, 48.35], [2.13, 4.32, 48.33], [2.13, 2.16, 48.35], [-0.03, 4.32, 46.27], [2.13, 4.32, 46.26], [2.13, 2.16, 46.27], [-0.03, 6.48, 46.26], [2.13, 4.32, 44.21], [2.13, 2.16, 44.2], [-0.03, 6.48, 44.21], [-0.03, 4.32, 44.2], [2.13, 2.16, 42.15], [-0.03, 6.48, 42.15], [-0.03, 4.32, 42.15], [2.13, 4.32, 42.15], [-0.02, 6.48, 40.11], [-0.02, 4.32, 40.11], [2.14, 4.32, 40.11], [2.14, 2.16, 40.11], [-0.02, 4.32, 38.08], [2.14, 4.32, 38.08], [-2.18, 6.48, 38.08], [-0.02, 6.48, 38.08], [2.14, 4.31, 36.05], [-2.18, 6.47, 36.05], [-0.02, 6.47, 36.04], [-0.02, 4.31, 36.05], [-2.17, 6.47, 34.01], [-0.01, 6.45, 34.01], [-0.01, 4.31, 34.0], [2.13, 4.31, 34.03], [-0.01, 6.52, 31.94], [-0.01, 4.3, 31.94], [2.22, 4.3, 32.04], [-2.17, 6.47, 32.02]], "largest_force_eV_per_A": 0.075}, "notes_on_the_results": {"warnings": ["CdSe's bare levels, and so the dipole, are those of its partly filled plane, and may be far from a real surface's. So may the line-up, where the crystals hardly bond.", "Alone, the slab of CdSe has rearranged, moving an atom of Cd by 1.4 Å, much as in the joined cell. Its bare levels are that slab's, and the work is measured against it."]}, "run_times": ["structure search with the learned potential PET-MAD and D3 (104 atoms): 116 s on 16 vCPUs (Intel Xeon).", "r²SCAN+rVV10 potentials and edges of a bulk crystal in our DFT code, 2 runs (2 to 4 atoms): 6 to 7 s each on 16 vCPUs (AMD EPYC, Intel Xeon).", "HSE06 band edges of a bulk crystal in our DFT code, 2 runs (2 to 4 atoms): 9 to 11 s each on 16 vCPUs (AMD EPYC, Intel Xeon).", "r²SCAN+rVV10 relaxation of a slab in our DFT code, 6 runs (32 to 104 atoms): 51 to 3,945 s each on 16 vCPUs (Intel Xeon).", "r²SCAN+rVV10 single point of a slab in our DFT code, 5 runs (32 to 104 atoms): 55 to 691 s each on 16 vCPUs (Intel Xeon)."]}